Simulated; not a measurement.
{"material": "P6₃mc AlN(11-20) on Fd-3m Si(110)", "family": "junctions of semiconductors and insulators", "design": {"substrate": "Si", "film": "AlN", "fit": 1}, "method": "One abrupt interface between two stoichiometric slabs in vacuum, at 0 K, with the film strained to the substrate. Indices are on the axes of each space group's standard setting. Each crystal was relaxed beforehand in r²SCAN+rVV10 in VASP. The learned potential PET-MAD ranked its faces and endings, and with D3 chose the arrangement, and but for magnetic metals and some other magnets set the film's thinning and inner displacements and each slab's far face, which DFT holds as they are. r²SCAN+rVV10 in our DFT code (PAW, 480 eV, dipole correction) relaxed up to 6 Å on each side of the interface, and the same atoms of each slab alone, for up to three pairs of endings. The values are those of the pair with the highest work of separation less the cost of its two cuts, which is the potential's less what the bare slabs gain in DFT. Band edges are those of the unstrained bulk crystals in HSE06, plus any spin–orbit shift from r²SCAN in VASP, lined up by the atoms' potentials in each slab's middle, and followed to the interface along any field there.", "check_against_measurements": {"summary": "The valence offsets were compared with published measurements on 103 pairs, whatever face was measured, and the conduction offsets on 40, many of them derived from measured gaps. They were 0.91 and 0.93 eV off (root mean square). Half of the valence offsets were within 0.38 eV, but 19 missed by over 1 eV, and the worst by 3.9 eV. Sorted afterwards, those with a face that is said to be made neutral by a partly filled plane, or with a warning of a field, did no better than predicting no change, and those with a gap of over 6 eV were about 1.2 eV off. The work and the dipole are unchecked. About a fifth of the library was added after this comparison: most of its magnets, ordered alloys and semimetals, every crystal of over 24 atoms, and those with Pr, Nd or a noble gas.", "properties": {"valence offset": {"bar": "missed, with a mean error in a change of 0.92 eV, against a bar of 0.35 and 1.76 for predicting no change", "least_change_taken_as_resolved": "0.95 eV"}, "conduction offset": {"bar": "missed, with a mean error in a change of 0.70 eV, against a bar of 0.35 and 1.42 for predicting no change", "least_change_taken_as_resolved": "0.95 eV"}}}, "known_limit": "Our DFT code often warns that a k-mesh, which is shifted off Γ, lacks the crystal's symmetry. For 107 bulk crystals with that warning, the HSE06 gaps were within 0.1 eV of VASP's. Its effect on the slabs is untested.", "warnings": ["Nothing tests how far the two crystals would react in time, or whether this interface could be grown. Other faces, endings or oxygen contents can give very different values."], "caution": "Some of these results are doubtful; see the notes after them.", "substrate": {"formula": "Si", "space_group": "Fd-3m", "lattice_lengths_A": [5.431, 5.431, 5.431], "face": "(110)", "cells_in_the_ending": 1, "outer_planes_before_relaxing": "Si₂, Si₂ at 1.9 Å", "hse06_gap_eV": 1.12, "r2scan_rvv10_gap_without_spin_orbit_coupling_eV": 0.72, "spin_orbit_coupling_included": false, "bare_ionisation_energy_eV": 5.52, "bare_electron_affinity_eV": 4.41}, "film": {"formula": "AlN", "space_group": "P6_3mc", "lattice_lengths_A": [3.102, 3.102, 4.972], "face": "(11-20)", "cells_in_the_ending": 1, "outer_planes_before_relaxing": "Al₂N₂, Al₂N₂ at 1.6 Å", "on_the_relaxed_bare_face": "each element's outermost atom lies at a depth of 0.0 Å for N and 0.2 Å for Al", "note": "The lattice lengths are the unstrained crystal's, and the bare levels the strained film's.", "hse06_gap_eV": 5.64, "r2scan_rvv10_gap_without_spin_orbit_coupling_eV": 4.88, "spin_orbit_coupling_included": false, "bare_ionisation_energy_eV": 6.96, "bare_electron_affinity_eV": 1.32}, "fit": "3 cells of AlN(11-20) on 4 of Si(110), with [1-100] along [001], in 83.4 Å² and 248 atoms; the film is strained by +3.0% and +1.1% in the plane and −0.9% along its normal", "values": {"valence_offset_eV": -2.83, "conduction_offset_eV": 1.7, "work_of_separation_J_per_m2": 2.28, "shortest_distance_across_A": 1.8, "interface_dipole_eV": -1.39, "alignment": "straddling (type I), with the lower conduction edge in Si and the higher valence edge in Si"}, "standard_errors": {}, "definitions": {"valence_offset_eV": "The film's valence edge less the substrate's.", "conduction_offset_eV": "The film's conduction edge less the substrate's.", "work_of_separation_J_per_m2": "The energy to part the interface into two relaxed slabs, with the film still strained.", "shortest_distance_across_A": "The shortest distance between an atom of the substrate and one of the film.", "interface_dipole_eV": "How far joining raises the film's levels against the substrate's, from where a common vacuum level puts them."}, "search": ["the learned potential PET-MAD, with D3's dispersion, relaxed 32 placings, and has a work of separation of 2.37 J/m² for this one", "Si ends, before relaxing and in one cell of its face, in Si₂, Si₂ at 1.9 Å", "AlN ends, before relaxing and in one cell of its face, in Al₂N₂, Al₂N₂ at 1.6 Å", "the far face of Si, away from the interface, is capped with hydrogen, which the count of atoms includes"], "other_endings": [], "bonding": "shortest distance across 1.80 Å (N–Si, the film's atom first); contacts within 1.17 times their covalent radii and 0.7 Å of both atoms' shortest: N–Si 6.0 per nm² at 1.80–1.89 Å, Al–Si 7.2 per nm² at 2.36–2.53 Å", "structure": {"cell_A": [[0.0, 5.431, 0.0], [-15.361, 0.0, 0.0], [0.0, 0.0, 56.0]], "symbols": "Si Si Si Si Si Si Si Si Si Si Si Si Si Si Si Si Si Si Si Si Si Si Si Si H H Si Si Si Si Si Si Si Si Si Si Si Si Si Si Si Si Si Si Si Si Si Si Si Si H H Si Si Si Si Si Si Si Si Si Si Si Si Si Si Si Si Si Si Si Si Si Si Si Si H H Si Si Si Si Si Si Si Si Si Si Si Si Si Si Si Si Si Si Si Si Si Si Si Si H H Al Al N N Al Al N N Al Al N N Al Al N N Al Al N N Al Al N N Al Al N N Al Al N N Al Al N N Al Al N N Al Al N N Al Al N N Al Al N N Al Al N N Al Al N N Al Al N N Al Al N N Al Al N N Al Al N N Al Al N N Al Al N N Al Al N N Al Al N N Al Al N N Al Al N N Al Al N N Al Al N N Al Al N N Al Al N N Al Al N N Al Al N N Al Al N N Al Al N N Al Al N N Al Al N N Al Al N N", "substrate_atoms": 104, "positions_from_the_learned_potential_A": [[-11.51, 1.35, 8.8], [-9.59, 0.02, 8.8], [-9.59, 4.08, 10.7], [-11.52, 2.72, 10.7], [-11.52, 1.36, 12.61], [-9.6, 0.0, 12.62], [-9.6, 4.07, 14.53], [-11.52, 2.72, 14.53], [-11.52, 1.36, 16.45], [-9.6, 0.0, 16.45], [-9.6, 4.07, 18.37], [-11.52, 2.72, 18.37], [-11.52, 1.36, 20.29], [-9.6, 0.0, 20.29], [-9.6, 4.07, 22.21], [-11.52, 2.72, 22.21], [-11.52, 1.36, 24.13], [-9.6, 0.0, 24.13], [-9.64, 4.08, 26.1], [-11.53, 2.66, 26.13], [-11.53, 1.37, 28.17], [-9.59, 5.34, 28.12], [-9.3, 3.98, 30.12], [-11.53, 2.83, 30.16], [-11.51, 2.22, 7.59], [-9.59, 4.58, 7.59], [-7.67, 1.35, 8.8], [-5.75, 0.02, 8.8], [-5.75, 4.08, 10.7], [-7.67, 2.72, 10.7], [-7.68, 1.36, 12.61], [-5.76, 0.0, 12.62], [-5.76, 4.07, 14.53], [-7.68, 2.72, 14.53], [-7.68, 1.36, 16.45], [-5.76, 0.0, 16.45], [-5.76, 4.07, 18.37], [-7.68, 2.72, 18.37], [-7.68, 1.36, 20.29], [-5.76, 0.0, 20.29], [-5.76, 4.07, 22.21], [-7.68, 2.72, 22.21], [-7.68, 1.36, 24.13], [-5.76, 0.0, 24.13], [-5.79, 4.04, 25.97], [-7.73, 2.71, 26.07], [-7.7, 1.31, 27.97], [-5.75, 0.07, 27.74], [-5.68, 4.2, 29.59], [-7.21, 2.56, 29.91], [-7.67, 2.22, 7.59], [-5.75, 4.58, 7.59], [-3.83, 1.35, 8.8], [-1.91, 0.02, 8.8], [-1.91, 4.08, 10.7], [-3.83, 2.72, 10.7], [-3.84, 1.36, 12.61], [-1.92, 0.0, 12.62], [-1.92, 4.07, 14.53], [-3.84, 2.72, 14.53], [-3.84, 1.36, 16.45], [-1.92, 0.0, 16.45], [-1.92, 4.07, 18.37], [-3.84, 2.72, 18.37], [-3.84, 1.36, 20.29], [-1.92, 0.0, 20.29], [-1.92, 4.07, 22.21], [-3.84, 2.72, 22.21], [-3.84, 1.36, 24.13], [-1.92, 0.0, 24.13], [-1.89, 4.03, 25.97], [-3.84, 2.75, 25.96], [-3.81, 1.39, 27.83], [-1.91, 0.04, 27.76], [-1.94, 4.24, 29.67], [-3.81, 2.87, 29.61], [-3.83, 2.22, 7.59], [-1.91, 4.58, 7.59], [-15.35, 1.35, 8.8], [-13.43, 0.02, 8.8], [-13.43, 4.08, 10.7], [-15.36, 2.72, 10.7], [-15.36, 1.36, 12.61], [-13.44, 0.0, 12.62], [-13.44, 4.07, 14.53], [0.0, 2.72, 14.53], [0.0, 1.36, 16.45], [-13.44, 0.0, 16.45], [-13.44, 4.07, 18.37], [0.0, 2.72, 18.37], [0.0, 1.36, 20.29], [-13.44, 0.0, 20.29], [-13.44, 4.07, 22.21], [-15.36, 2.72, 22.21], [-15.36, 1.36, 24.13], [-13.44, 0.0, 24.13], [-13.41, 4.09, 26.11], [-15.32, 2.72, 26.08], [-0.01, 1.33, 28.0], [-13.49, 5.37, 28.12], [-13.76, 4.1, 30.16], [-0.48, 2.47, 30.03], [-15.35, 2.22, 7.59], [-13.43, 4.58, 7.59], [-8.44, 4.22, 48.25], [-5.88, 2.77, 48.25], [-6.67, 4.37, 48.41], [-4.11, 2.62, 48.41], [-8.55, 1.67, 46.98], [-5.99, 5.32, 46.97], [-6.62, 1.67, 46.94], [-4.06, 5.32, 46.94], [-8.54, 4.39, 45.37], [-5.98, 2.6, 45.37], [-6.61, 4.4, 45.39], [-4.05, 2.59, 45.39], [-8.54, 1.68, 43.85], [-5.98, 5.31, 43.85], [-6.61, 1.68, 43.85], [-4.05, 5.31, 43.85], [-8.54, 4.4, 42.32], [-5.98, 2.59, 42.32], [-6.61, 4.39, 42.32], [-4.05, 2.6, 42.32], [-8.54, 1.68, 40.78], [-5.98, 5.31, 40.78], [-6.61, 1.68, 40.78], [-4.05, 5.31, 40.78], [-8.54, 4.4, 39.24], [-5.98, 2.59, 39.24], [-6.61, 4.39, 39.25], [-4.05, 2.6, 39.24], [-8.54, 1.68, 37.71], [-5.98, 5.31, 37.71], [-6.61, 1.68, 37.71], [-4.05, 5.31, 37.71], [-8.53, 4.39, 36.18], [-5.97, 2.6, 36.17], [-6.62, 4.4, 36.15], [-4.05, 2.61, 36.18], [-8.52, 1.66, 34.66], [-5.95, 5.33, 34.63], [-6.61, 1.7, 34.57], [-4.04, 5.34, 34.71], [-8.53, 4.33, 33.11], [-5.95, 2.66, 33.04], [-6.64, 4.43, 33.05], [-4.02, 2.7, 33.12], [-8.63, 1.51, 31.71], [-5.81, 5.43, 31.61], [-6.79, 1.7, 31.48], [-4.02, 0.12, 31.84], [-13.56, 4.22, 48.25], [-11.0, 2.77, 48.25], [-11.79, 4.37, 48.41], [-9.23, 2.62, 48.41], [-13.67, 1.67, 46.98], [-11.11, 5.32, 46.97], [-11.74, 1.67, 46.94], [-9.18, 5.32, 46.94], [-13.66, 4.39, 45.37], [-11.1, 2.6, 45.37], [-11.73, 4.4, 45.39], [-9.17, 2.59, 45.39], [-13.66, 1.68, 43.85], [-11.1, 5.31, 43.85], [-11.73, 1.68, 43.85], [-9.17, 5.31, 43.85], [-13.66, 4.4, 42.32], [-11.1, 2.59, 42.32], [-11.73, 4.39, 42.32], [-9.17, 2.6, 42.32], [-13.66, 1.68, 40.78], [-11.1, 5.31, 40.78], [-11.73, 1.68, 40.78], [-9.17, 5.31, 40.78], [-13.66, 4.4, 39.24], [-11.1, 2.59, 39.24], [-11.73, 4.39, 39.25], [-9.17, 2.6, 39.24], [-13.66, 1.68, 37.71], [-11.1, 5.31, 37.71], [-11.73, 1.68, 37.71], [-9.17, 5.31, 37.71], [-13.66, 4.39, 36.2], [-11.09, 2.59, 36.19], [-11.73, 4.38, 36.16], [-9.17, 2.59, 36.15], [-13.65, 1.66, 34.68], [-11.09, 5.3, 34.67], [-11.73, 1.65, 34.64], [-9.17, 5.3, 34.6], [-13.68, 4.36, 33.15], [-11.14, 2.58, 33.15], [-11.76, 4.37, 33.11], [-9.24, 2.56, 33.09], [-13.72, 1.64, 31.59], [-11.21, 5.27, 31.6], [-11.78, 1.66, 31.53], [-9.3, 5.19, 31.5], [-3.32, 4.22, 48.25], [-0.76, 2.77, 48.25], [-1.55, 4.37, 48.41], [-14.35, 2.62, 48.41], [-3.43, 1.67, 46.98], [-0.87, 5.32, 46.97], [-1.5, 1.67, 46.94], [-14.3, 5.32, 46.94], [-3.42, 4.39, 45.37], [-0.86, 2.6, 45.37], [-1.48, 4.4, 45.39], [-14.29, 2.59, 45.39], [-3.42, 1.68, 43.85], [-0.86, 5.31, 43.85], [-1.49, 1.68, 43.85], [-14.29, 5.31, 43.85], [-3.42, 4.4, 42.32], [-0.86, 2.59, 42.32], [-1.49, 4.39, 42.32], [-14.29, 2.6, 42.32], [-3.42, 1.68, 40.78], [-0.86, 5.31, 40.78], [-1.49, 1.68, 40.78], [-14.29, 5.31, 40.78], [-3.42, 4.4, 39.24], [-0.86, 2.59, 39.24], [-1.49, 4.39, 39.25], [-14.29, 2.6, 39.24], [-3.42, 1.68, 37.71], [-0.86, 5.31, 37.71], [-1.49, 1.68, 37.71], [-14.29, 5.31, 37.71], [-3.42, 4.4, 36.2], [-0.87, 2.6, 36.19], [-1.48, 4.39, 36.17], [-14.29, 2.6, 36.17], [-3.43, 1.71, 34.65], [-0.86, 5.33, 34.67], [-1.48, 1.69, 34.62], [-14.28, 5.31, 34.64], [-3.39, 4.48, 33.15], [-0.82, 2.63, 33.14], [-1.43, 4.41, 33.13], [-14.25, 2.57, 33.12], [-3.33, 1.75, 31.63], [-0.91, 5.3, 31.58], [-1.26, 1.73, 31.52], [-14.24, 5.22, 31.5]], "relaxed_positions_A": [[-11.51, 1.35, 8.8], [-9.59, 0.02, 8.8], [-9.59, 4.08, 10.7], [-11.52, 2.72, 10.7], [-11.52, 1.36, 12.61], [-9.6, 0.0, 12.62], [-9.6, 4.07, 14.53], [-11.52, 2.72, 14.53], [-11.52, 1.36, 16.45], [-9.6, 0.0, 16.45], [-9.6, 4.07, 18.37], [-11.52, 2.72, 18.37], [-11.52, 1.36, 20.29], [-9.6, 0.0, 20.29], [-9.6, 4.07, 22.21], [-11.52, 2.72, 22.21], [-11.52, 1.36, 24.13], [-9.6, 0.0, 24.13], [-9.62, 4.08, 26.08], [-11.5, 2.67, 26.12], [-11.51, 1.36, 28.14], [-9.59, 5.33, 28.09], [-9.4, 4.0, 30.13], [-11.59, 2.79, 30.12], [-11.51, 2.22, 7.59], [-9.59, 4.58, 7.59], [-7.67, 1.35, 8.8], [-5.75, 0.02, 8.8], [-5.75, 4.08, 10.7], [-7.67, 2.72, 10.7], [-7.68, 1.36, 12.61], [-5.76, 0.0, 12.62], [-5.76, 4.07, 14.53], [-7.68, 2.72, 14.53], [-7.68, 1.36, 16.45], [-5.76, 0.0, 16.45], [-5.76, 4.07, 18.37], [-7.68, 2.72, 18.37], [-7.68, 1.36, 20.29], [-5.76, 0.0, 20.29], [-5.76, 4.07, 22.21], [-7.68, 2.72, 22.21], [-7.68, 1.36, 24.13], [-5.76, 0.0, 24.13], [-5.77, 4.04, 25.98], [-7.72, 2.72, 26.08], [-7.71, 1.31, 28.0], [-5.75, 0.09, 27.76], [-5.69, 4.21, 29.62], [-7.26, 2.61, 29.92], [-7.67, 2.22, 7.59], [-5.75, 4.58, 7.59], [-3.83, 1.35, 8.8], [-1.91, 0.02, 8.8], [-1.91, 4.08, 10.7], [-3.83, 2.72, 10.7], [-3.84, 1.36, 12.61], [-1.92, 0.0, 12.62], [-1.92, 4.07, 14.53], [-3.84, 2.72, 14.53], [-3.84, 1.36, 16.45], [-1.92, 0.0, 16.45], [-1.92, 4.07, 18.37], [-3.84, 2.72, 18.37], [-3.84, 1.36, 20.29], [-1.92, 0.0, 20.29], [-1.92, 4.07, 22.21], [-3.84, 2.72, 22.21], [-3.84, 1.36, 24.13], [-1.92, 0.0, 24.13], [-1.9, 4.04, 25.97], [-3.83, 2.73, 25.99], [-3.8, 1.4, 27.88], [-1.9, 0.0, 27.8], [-1.86, 4.17, 29.7], [-3.81, 2.89, 29.66], [-3.83, 2.22, 7.59], [-1.91, 4.58, 7.59], [-15.35, 1.35, 8.8], [-13.43, 0.02, 8.8], [-13.43, 4.08, 10.7], [-15.36, 2.72, 10.7], [-15.36, 1.36, 12.61], [-13.44, 0.0, 12.62], [-13.44, 4.07, 14.53], [0.0, 2.72, 14.53], [0.0, 1.36, 16.45], [-13.44, 0.0, 16.45], [-13.44, 4.07, 18.37], [0.0, 2.72, 18.37], [0.0, 1.36, 20.29], [-13.44, 0.0, 20.29], [-13.44, 4.07, 22.21], [-15.36, 2.72, 22.21], [-15.36, 1.36, 24.13], [-13.44, 0.0, 24.13], [-13.41, 4.08, 26.11], [-15.33, 2.71, 26.09], [-0.04, 1.35, 28.03], [-13.46, 5.47, 28.05], [-13.2, 4.58, 30.21], [-0.4, 2.39, 30.15], [-15.35, 2.22, 7.59], [-13.43, 4.58, 7.59], [-8.5, 4.27, 48.31], [-5.94, 2.82, 48.31], [-6.73, 4.42, 48.47], [-4.17, 2.66, 48.47], [-8.61, 1.71, 47.03], [-6.05, 5.37, 47.03], [-6.68, 1.72, 47.0], [-4.12, 5.36, 47.0], [-8.6, 4.44, 45.43], [-6.04, 2.64, 45.43], [-6.67, 4.45, 45.45], [-4.11, 2.64, 45.45], [-8.6, 1.73, 43.91], [-6.04, 5.36, 43.91], [-6.67, 1.72, 43.91], [-4.11, 5.36, 43.91], [-8.6, 4.44, 42.38], [-6.04, 2.64, 42.38], [-6.67, 4.44, 42.38], [-4.11, 2.64, 42.38], [-8.6, 1.73, 40.84], [-6.04, 5.35, 40.84], [-6.67, 1.72, 40.84], [-4.11, 5.36, 40.84], [-8.6, 4.44, 39.3], [-6.04, 2.64, 39.3], [-6.67, 4.44, 39.3], [-4.11, 2.64, 39.3], [-8.6, 1.73, 37.76], [-6.04, 5.35, 37.76], [-6.67, 1.72, 37.77], [-4.11, 5.36, 37.76], [-8.59, 4.44, 36.22], [-6.03, 2.64, 36.2], [-6.68, 4.45, 36.21], [-4.11, 2.65, 36.24], [-8.59, 1.71, 34.69], [-6.02, 5.36, 34.66], [-6.67, 1.74, 34.62], [-4.11, 5.37, 34.77], [-8.62, 4.39, 33.12], [-6.02, 2.69, 33.05], [-6.73, 4.47, 33.1], [-4.1, 2.72, 33.18], [-8.72, 1.57, 31.7], [-5.9, 5.45, 31.64], [-6.87, 1.74, 31.51], [-4.13, 0.14, 31.92], [-13.62, 4.27, 48.31], [-11.06, 2.82, 48.31], [-11.85, 4.42, 48.47], [-9.29, 2.66, 48.47], [-13.73, 1.71, 47.03], [-11.17, 5.37, 47.03], [-11.8, 1.72, 47.0], [-9.24, 5.36, 47.0], [-13.72, 4.44, 45.43], [-11.16, 2.64, 45.43], [-11.79, 4.45, 45.45], [-9.23, 2.64, 45.45], [-13.72, 1.73, 43.91], [-11.16, 5.36, 43.91], [-11.79, 1.72, 43.91], [-9.23, 5.36, 43.91], [-13.72, 4.44, 42.38], [-11.16, 2.64, 42.38], [-11.79, 4.44, 42.38], [-9.23, 2.64, 42.38], [-13.72, 1.73, 40.84], [-11.16, 5.35, 40.84], [-11.79, 1.72, 40.84], [-9.23, 5.36, 40.84], [-13.72, 4.44, 39.3], [-11.16, 2.64, 39.3], [-11.79, 4.44, 39.3], [-9.23, 2.64, 39.3], [-13.72, 1.73, 37.76], [-11.16, 5.35, 37.76], [-11.79, 1.72, 37.77], [-9.23, 5.36, 37.76], [-13.73, 4.44, 36.24], [-11.16, 2.64, 36.24], [-11.79, 4.44, 36.23], [-9.23, 2.64, 36.21], [-13.72, 1.72, 34.72], [-11.17, 5.37, 34.7], [-11.79, 1.73, 34.7], [-9.24, 5.34, 34.65], [-13.74, 4.42, 33.18], [-11.22, 2.69, 33.18], [-11.82, 4.48, 33.18], [-9.3, 2.6, 33.13], [-13.83, 1.75, 31.59], [-11.35, 5.42, 31.59], [-11.86, 1.83, 31.62], [-9.41, 5.25, 31.52], [-3.38, 4.27, 48.31], [-0.82, 2.82, 48.31], [-1.61, 4.42, 48.47], [-14.41, 2.66, 48.47], [-3.49, 1.71, 47.03], [-0.93, 5.37, 47.03], [-1.56, 1.72, 47.0], [-14.36, 5.36, 47.0], [-3.48, 4.44, 45.43], [-0.92, 2.64, 45.43], [-1.55, 4.45, 45.45], [-14.35, 2.64, 45.45], [-3.48, 1.73, 43.91], [-0.92, 5.36, 43.91], [-1.55, 1.72, 43.91], [-14.35, 5.36, 43.91], [-3.48, 4.44, 42.38], [-0.92, 2.64, 42.38], [-1.55, 4.44, 42.38], [-14.35, 2.64, 42.38], [-3.48, 1.73, 40.84], [-0.92, 5.35, 40.84], [-1.55, 1.72, 40.84], [-14.35, 5.36, 40.84], [-3.48, 4.44, 39.3], [-0.92, 2.64, 39.3], [-1.55, 4.44, 39.3], [-14.35, 2.64, 39.3], [-3.48, 1.73, 37.76], [-0.92, 5.35, 37.76], [-1.55, 1.72, 37.77], [-14.35, 5.36, 37.76], [-3.48, 4.44, 36.25], [-0.93, 2.64, 36.23], [-1.54, 4.43, 36.24], [-14.35, 2.64, 36.24], [-3.5, 1.73, 34.68], [-0.92, 5.35, 34.71], [-1.55, 1.72, 34.69], [-14.35, 5.36, 34.7], [-3.46, 4.49, 33.18], [-0.89, 2.64, 33.17], [-1.5, 4.42, 33.19], [-14.32, 2.63, 33.2], [-3.38, 1.74, 31.68], [-0.92, 5.28, 31.6], [-1.39, 1.69, 31.6], [-14.29, 5.27, 31.57]], "largest_force_eV_per_A": 0.063}, "notes_on_the_results": {"warnings": ["Alone, the slab of Si has states deep in its gap, as a face that isn't fully reconstructed does. Its bare levels, the dipole and the work may therefore be far from a real surface's, and so may the line-up where the crystals hardly bond."]}, "run_times": ["structure search with the learned potential PET-MAD and D3 (248 atoms): 405 s on 16 vCPUs (Intel Xeon).", "r²SCAN+rVV10 potentials and edges of a bulk crystal in our DFT code, 2 runs (2 to 4 atoms): 4 to 5 s each on 16 vCPUs (AMD EPYC, Intel Xeon).", "HSE06 band edges of a bulk crystal in our DFT code, 2 runs (2 to 4 atoms): 6 to 8 s each on 16 vCPUs (Intel Xeon).", "r²SCAN+rVV10 relaxation of a slab in our DFT code, 3 runs (104 to 248 atoms): 99 to 1,732 s each on 16 vCPUs (AMD EPYC, Intel Xeon).", "r²SCAN+rVV10 single point of a slab in our DFT code, 3 runs (104 to 248 atoms): 38 to 160 s each on 16 vCPUs (AMD EPYC, Intel Xeon)."]}